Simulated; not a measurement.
{"series": "Reactions of VCl4 in the gas: abstraction at V–Cl", "what_changes": "the other molecule", "about": "These values are gathered from the members' own records, and the series may have further members that aren't given here. A pair of members is compared in the methods that have both. The methods disagree on it if two put it in opposite orders, each by more than any stated margin, and it's otherwise too close to tell if one is within that margin. Signs are counted likewise. A percentage is null where the mean size is within the margin. Agreement between methods doesn't show that they're right.", "quantities": [{"quantity": "the reaction's enthalpy at 298 K, in kJ/mol", "methods_and_checks": ["Single points in def2-TZVPD in PySCF, on ωB97X-D3(BJ) structures (or in a few cases ωB97X-V's) that the learned potential OrbMol-v2 proposed, with harmonic thermal terms. Each is one reaction of free molecules in the gas, which was listed by rule, and the pair may react faster in another way. Against measurements on small molecules, ωB97M-V missed three of our five marks. Its reaction enthalpies are off by 7 kJ/mol on average (8%) in 27 cases with no transition metal, which passed, and by 20 (24%) in 14 with one, which missed. Its 16 rates of abstraction are off threefold on average, which passed. Its 12 other rates are off twentyfold, and their changes between like cases by 106%, which missed. The worst are its only two of transition metals: Ti(NMe2)4 with NH3 is ten million times too slow, for no known reason, and Fe(CO)4 with H2, which changes spin, 20,000 times too fast. Its 20 activation energies are off by 7 kJ/mol (42%), which missed. In that order CCSD(T), which lacks that Ti case, is off by 6%, 16%, elevenfold, eightfold and 21%. Four more cases have no calculated rate. Nearly all the rates are of silanes and germanes, and none is of Mo, W, Ru, Rh or Ir, nor of an exchange between centres, a silylation, an addition to an oxo or a transfer of O."], "members": [{"member": "VCl4 + CH3 → VCl3 + CH3Cl (VCl3 as a triplet)", "note": "Its own record has doubts.", "ωB97M-V": -86.7, "PW6B95-D3(BJ)": -70.1, "PBE0-D3(BJ)": -62.7, "r²SCAN-D4": -4.1}, {"member": "VCl4 + H → VCl3 + HCl (VCl3 as a triplet)", "ωB97M-V": -163.1, "PW6B95-D3(BJ)": -144.1, "PBE0-D3(BJ)": -134.7, "r²SCAN-D4": -95.2}, {"member": "VCl4 + SiCl3 → VCl3 + SiCl4 (VCl3 as a triplet)", "ωB97M-V": -196.0, "PW6B95-D3(BJ)": -165.5, "PBE0-D3(BJ)": -158.2, "r²SCAN-D4": -112.3}, {"member": "VCl4 + SiH3 → VCl3 + SiH3Cl (VCl3 as a triplet)", "ωB97M-V": -193.5, "PW6B95-D3(BJ)": -170.0, "PBE0-D3(BJ)": -158.8, "r²SCAN-D4": -112.5}], "agreement": {"margin": 4.0, "all methods": {"on_each_member's_sign": {"agree": 4, "disagree": 0}, "on_each_pair's_order": {"agree": 5, "disagree": 0, "too_close_to_tell": 1}}, "PW6B95-D3(BJ) against ωB97M-V": {"on_each_member's_sign": {"agree": 4, "disagree": 0}, "on_each_pair's_order": {"agree": 5, "disagree": 0, "too_close_to_tell": 1}, "mean_difference": 22.4, "mean_absolute_difference_as_percent_of_the_mean_size": 14.0, "mean_absolute_difference_in_changes_between_members_as_percent_of_their_mean_size": 12.9}, "PBE0-D3(BJ) against ωB97M-V": {"on_each_member's_sign": {"agree": 4, "disagree": 0}, "on_each_pair's_order": {"agree": 5, "disagree": 0, "too_close_to_tell": 1}, "mean_difference": 31.2, "mean_absolute_difference_as_percent_of_the_mean_size": 19.5, "mean_absolute_difference_in_changes_between_members_as_percent_of_their_mean_size": 13.3}, "r²SCAN-D4 against ωB97M-V": {"on_each_member's_sign": {"agree": 4, "disagree": 0}, "on_each_pair's_order": {"agree": 5, "disagree": 0, "too_close_to_tell": 1}, "mean_difference": 78.8, "mean_absolute_difference_as_percent_of_the_mean_size": 49.3, "mean_absolute_difference_in_changes_between_members_as_percent_of_their_mean_size": 13.7}}}, {"quantity": "the enthalpy of the fastest path's highest saddle over the free reactants at 298 K, in kJ/mol", "methods_and_checks": ["Single points in def2-TZVPD in PySCF, on ωB97X-D3(BJ) structures (or in a few cases ωB97X-V's) that the learned potential OrbMol-v2 proposed, with harmonic thermal terms. Each is one reaction of free molecules in the gas, which was listed by rule, and the pair may react faster in another way. Against measurements on small molecules, ωB97M-V missed three of our five marks. Its reaction enthalpies are off by 7 kJ/mol on average (8%) in 27 cases with no transition metal, which passed, and by 20 (24%) in 14 with one, which missed. Its 16 rates of abstraction are off threefold on average, which passed. Its 12 other rates are off twentyfold, and their changes between like cases by 106%, which missed. The worst are its only two of transition metals: Ti(NMe2)4 with NH3 is ten million times too slow, for no known reason, and Fe(CO)4 with H2, which changes spin, 20,000 times too fast. Its 20 activation energies are off by 7 kJ/mol (42%), which missed. In that order CCSD(T), which lacks that Ti case, is off by 6%, 16%, elevenfold, eightfold and 21%. Four more cases have no calculated rate. Nearly all the rates are of silanes and germanes, and none is of Mo, W, Ru, Rh or Ir, nor of an exchange between centres, a silylation, an addition to an oxo or a transfer of O."], "members": [{"member": "VCl4 + CH3 → VCl3 + CH3Cl (VCl3 as a triplet)", "note": "Its own record has doubts.", "ωB97M-V": 12.6, "PW6B95-D3(BJ)": -2.2, "PBE0-D3(BJ)": -2.3, "r²SCAN-D4": -7.0}, {"member": "VCl4 + H → VCl3 + HCl (VCl3 as a triplet)", "ωB97M-V": 14.1, "PW6B95-D3(BJ)": 3.6, "PBE0-D3(BJ)": 0.6, "r²SCAN-D4": -12.5}], "agreement": {"margin": 4.0, "all methods": {"on_each_member's_sign": {"agree": 0, "disagree": 2}, "on_each_pair's_order": {"agree": 0, "disagree": 1}}, "PW6B95-D3(BJ) against ωB97M-V": {"on_each_member's_sign": {"agree": 0, "disagree": 0, "too_close_to_tell": 2}, "on_each_pair's_order": {"agree": 0, "disagree": 0, "too_close_to_tell": 1}, "mean_difference": -12.7, "mean_absolute_difference_as_percent_of_the_mean_size": 94.8, "mean_absolute_difference_in_changes_between_members_as_percent_of_their_mean_size": null}, "PBE0-D3(BJ) against ωB97M-V": {"on_each_member's_sign": {"agree": 0, "disagree": 0, "too_close_to_tell": 2}, "on_each_pair's_order": {"agree": 0, "disagree": 0, "too_close_to_tell": 1}, "mean_difference": -14.2, "mean_absolute_difference_as_percent_of_the_mean_size": 106.4, "mean_absolute_difference_in_changes_between_members_as_percent_of_their_mean_size": null}, "r²SCAN-D4 against ωB97M-V": {"on_each_member's_sign": {"agree": 0, "disagree": 2}, "on_each_pair's_order": {"agree": 0, "disagree": 0, "too_close_to_tell": 1}, "mean_difference": -23.1, "mean_absolute_difference_as_percent_of_the_mean_size": 173.0, "mean_absolute_difference_in_changes_between_members_as_percent_of_their_mean_size": null}}}]}